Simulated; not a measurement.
{"series": "On the (10-14) face of a dichloride of the CdCl₂ type, a metal atom takes 2 THF", "what_changes": "the compound", "about": "These values are gathered from the members' own records, and the series may have further members that aren't given here. A pair of members is compared in the methods that have both. The methods disagree on it if two put it in opposite orders, each by more than any stated margin, and it's otherwise too close to tell if one is within that margin. Signs are counted likewise. A percentage is null where the mean size is within the margin. Agreement between methods doesn't show that they're right.", "quantities": [{"quantity": "the energy to take up the last ligand, in eV", "methods_and_checks": ["A model of a step in thermal atomic layer etching. Materials and reagents are varied systematically, so this pair needn't be a known or workable etch. Each value is the energy of its equation's right side less the left, so a large positive one is a very unfavourable step. What isn't in square brackets is a gas. Each gas is the one written molecule, though some would condense or form dimers, as those of Al and Ga do strongly. Plane-wave PAW DFT, with no zero-point terms. Learned potentials proposed the structures, r²SCAN+rVV10 converged them, and any other method is a single point on those. RPBE has no dispersion term, so can put a state that dispersion binds, as it does a large adsorbed molecule, far too high. This sort of step hasn't been checked against measurements on surfaces. With two or more ligands on the atom, one search alone can miss a far lower form. "], "members": [{"member": "CoCl₂", "note": "[Co with 1 THF] + THF → [Co with 2 THF]. With 2 THF, a form with a ligand on a neighbouring atom may lie lower. With 2 THF, 1 of the surface's own Cl has gone to a new site, and that state's energy includes this, on which the methods can differ much. THF is tetrahydrofuran. HSE06-D3(BJ) is less sure here.", "r²SCAN+rVV10": -0.48, "HSE06-D3(BJ)": -0.33, "rev-vdW-DF2": -0.47, "RPBE": 0.54}, {"member": "MgCl₂", "note": "[Mg with 1 THF] + THF → [Mg with 2 THF]. THF is tetrahydrofuran. By a learned potential, the surface with 2 THF on its Mg atom is metastable by about 0.6 eV.", "r²SCAN+rVV10": -0.42, "HSE06-D3(BJ)": -0.34, "rev-vdW-DF2": -0.35, "RPBE": 0.53, "ωB97M-V": -0.49}, {"member": "MnCl₂", "note": "[Mn with 1 THF] + THF → [Mn with 2 THF]. THF is tetrahydrofuran. By a learned potential, the surface with 2 THF on its Mn atom is metastable by about 0.5 eV.", "r²SCAN+rVV10": -0.52, "HSE06-D3(BJ)": -0.44, "rev-vdW-DF2": -0.43, "RPBE": 0.55, "ωB97M-V": -0.6}, {"member": "NiCl₂", "note": "[Ni with 1 THF] + THF → [Ni with 2 THF]. With 2 THF, a form with a ligand on a neighbouring atom may lie lower. With 2 THF, 1 of the surface's own Cl has gone to a new site, and that state's energy includes this, on which the methods can differ much. THF is tetrahydrofuran. HSE06-D3(BJ) is less sure here.", "r²SCAN+rVV10": -0.23, "HSE06-D3(BJ)": -0.08, "rev-vdW-DF2": -0.11, "RPBE": 0.82, "ωB97M-V": -0.31}], "agreement": {"margin": 0.03, "all methods but RPBE": {"on_each_member's_sign": {"agree": 4, "disagree": 0}, "on_each_pair's_order": {"agree": 4, "disagree": 1, "too_close_to_tell": 1}}, "all methods": {"on_each_member's_sign": {"agree": 0, "disagree": 4}, "on_each_pair's_order": {"agree": 3, "disagree": 1, "too_close_to_tell": 2}}, "HSE06-D3(BJ) against r²SCAN+rVV10": {"on_each_member's_sign": {"agree": 4, "disagree": 0}, "on_each_pair's_order": {"agree": 5, "disagree": 0, "too_close_to_tell": 1}, "mean_difference": 0.115, "mean_absolute_difference_as_percent_of_the_mean_size": 27.9, "mean_absolute_difference_in_changes_between_members_as_percent_of_their_mean_size": 30.1}, "rev-vdW-DF2 against r²SCAN+rVV10": {"on_each_member's_sign": {"agree": 4, "disagree": 0}, "on_each_pair's_order": {"agree": 5, "disagree": 1}, "mean_difference": 0.0725, "mean_absolute_difference_as_percent_of_the_mean_size": 17.6, "mean_absolute_difference_in_changes_between_members_as_percent_of_their_mean_size": 37.6}, "ωB97M-V against r²SCAN+rVV10": {"on_each_member's_sign": {"agree": 3, "disagree": 0}, "on_each_pair's_order": {"agree": 3, "disagree": 0}, "mean_difference": -0.0767, "mean_absolute_difference_as_percent_of_the_mean_size": 19.7, "mean_absolute_difference_in_changes_between_members_as_percent_of_their_mean_size": 3.4}, "RPBE against r²SCAN+rVV10": {"on_each_member's_sign": {"agree": 0, "disagree": 4}, "on_each_pair's_order": {"agree": 3, "disagree": 0, "too_close_to_tell": 3}, "mean_difference": 1.02, "mean_absolute_difference_as_percent_of_the_mean_size": 247.9, "mean_absolute_difference_in_changes_between_members_as_percent_of_their_mean_size": 41.9}}}, {"quantity": "the energy for the atom to leave with its ligands, in eV", "methods_and_checks": ["A model of a step in thermal atomic layer etching. Materials and reagents are varied systematically, so this pair needn't be a known or workable etch. Each value is the energy of its equation's right side less the left, so a large positive one is a very unfavourable step. What isn't in square brackets is a gas. Each gas is the one written molecule, though some would condense or form dimers, as those of Al and Ga do strongly. Plane-wave PAW DFT, with no zero-point terms. Learned potentials proposed the structures, r²SCAN+rVV10 converged them, and any other method is a single point on those. RPBE has no dispersion term, so can put a state that dispersion binds, as it does a large adsorbed molecule, far too high. This sort of step hasn't been checked against measurements on surfaces. With two or more ligands on the atom, one search alone can miss a far lower form. "], "members": [{"member": "CoCl₂", "note": "[Co with 2 THF] → [vacancy] + CoCl₂(THF)₂. With 2 THF, a form with a ligand on a neighbouring atom may lie lower. With 2 THF, 1 of the surface's own Cl has gone to a new site, and that state's energy includes this, on which the methods can differ much. HSE06-D3(BJ) is less sure here.", "r²SCAN+rVV10": 2.24, "HSE06-D3(BJ)": 2.32, "rev-vdW-DF2": 1.77, "RPBE": -0.35}, {"member": "MgCl₂", "note": "[Mg with 2 THF] → [vacancy] + MgCl₂(THF)₂. By a learned potential, the surface with 2 THF on its Mg atom is metastable by about 0.6 eV.", "r²SCAN+rVV10": 2.48, "HSE06-D3(BJ)": 2.56, "rev-vdW-DF2": 2.23, "RPBE": 0.36, "ωB97M-V": 2.64}, {"member": "MnCl₂", "note": "[Mn with 2 THF] → [vacancy] + MnCl₂(THF)₂. By a learned potential, the surface with 2 THF on its Mn atom is metastable by about 0.5 eV.", "r²SCAN+rVV10": 2.44, "HSE06-D3(BJ)": 2.62, "rev-vdW-DF2": 1.98, "RPBE": -0.05, "ωB97M-V": 2.76}, {"member": "NiCl₂", "note": "[Ni with 2 THF] → [vacancy] + NiCl₂(THF)₂. With 2 THF, a form with a ligand on a neighbouring atom may lie lower. With 2 THF, 1 of the surface's own Cl has gone to a new site, and that state's energy includes this, on which the methods can differ much. HSE06-D3(BJ) is less sure here.", "r²SCAN+rVV10": 2.74, "HSE06-D3(BJ)": 2.52, "rev-vdW-DF2": 2.41, "RPBE": 0.19, "ωB97M-V": 2.87}], "agreement": {"margin": 0.03, "all methods but RPBE": {"on_each_member's_sign": {"agree": 4, "disagree": 0}, "on_each_pair's_order": {"agree": 3, "disagree": 3}}, "all methods": {"on_each_member's_sign": {"agree": 2, "disagree": 2}, "on_each_pair's_order": {"agree": 3, "disagree": 3}}, "HSE06-D3(BJ) against r²SCAN+rVV10": {"on_each_member's_sign": {"agree": 4, "disagree": 0}, "on_each_pair's_order": {"agree": 3, "disagree": 3}, "mean_difference": 0.03, "mean_absolute_difference_as_percent_of_the_mean_size": 5.7, "mean_absolute_difference_in_changes_between_members_as_percent_of_their_mean_size": 77.9}, "rev-vdW-DF2 against r²SCAN+rVV10": {"on_each_member's_sign": {"agree": 4, "disagree": 0}, "on_each_pair's_order": {"agree": 6, "disagree": 0}, "mean_difference": -0.378, "mean_absolute_difference_as_percent_of_the_mean_size": 15.3, "mean_absolute_difference_in_changes_between_members_as_percent_of_their_mean_size": 51.3}, "ωB97M-V against r²SCAN+rVV10": {"on_each_member's_sign": {"agree": 3, "disagree": 0}, "on_each_pair's_order": {"agree": 2, "disagree": 1}, "mean_difference": 0.203, "mean_absolute_difference_as_percent_of_the_mean_size": 8.0, "mean_absolute_difference_in_changes_between_members_as_percent_of_their_mean_size": 63.3}, "RPBE against r²SCAN+rVV10": {"on_each_member's_sign": {"agree": 2, "disagree": 2}, "on_each_pair's_order": {"agree": 5, "disagree": 1}, "mean_difference": -2.44, "mean_absolute_difference_as_percent_of_the_mean_size": 98.5, "mean_absolute_difference_in_changes_between_members_as_percent_of_their_mean_size": 95.5}}}, {"quantity": "the energy of the whole removal from this site, in eV", "methods_and_checks": ["A model of a step in thermal atomic layer etching. Materials and reagents are varied systematically, so this pair needn't be a known or workable etch. Each value is the energy of its equation's right side less the left, so a large positive one is a very unfavourable step. What isn't in square brackets is a gas. Each gas is the one written molecule, though some would condense or form dimers, as those of Al and Ga do strongly. Plane-wave PAW DFT, with no zero-point terms. Learned potentials proposed the structures, r²SCAN+rVV10 converged them, and any other method is a single point on those. RPBE has no dispersion term, so can put a state that dispersion binds, as it does a large adsorbed molecule, far too high. This sort of step hasn't been checked against measurements on surfaces. With two or more ligands on the atom, one search alone can miss a far lower form. "], "members": [{"member": "CoCl₂", "note": "[surface] + 2 THF → [vacancy] + CoCl₂(THF)₂. HSE06-D3(BJ) is less sure here.", "r²SCAN+rVV10": 0.74, "HSE06-D3(BJ)": 1.06, "rev-vdW-DF2": 0.41, "RPBE": 0.02, "ωB97M-V": 1.01}, {"member": "MgCl₂", "note": "[surface] + 2 THF → [vacancy] + MgCl₂(THF)₂.", "r²SCAN+rVV10": 0.88, "HSE06-D3(BJ)": 1.07, "rev-vdW-DF2": 0.82, "RPBE": 0.41, "ωB97M-V": 0.92}, {"member": "MnCl₂", "note": "[surface] + 2 THF → [vacancy] + MnCl₂(THF)₂.", "r²SCAN+rVV10": 0.86, "HSE06-D3(BJ)": 1.18, "rev-vdW-DF2": 0.63, "RPBE": 0.18, "ωB97M-V": 1.06}, {"member": "NiCl₂", "note": "[surface] + 2 THF → [vacancy] + NiCl₂(THF)₂.", "r²SCAN+rVV10": 1.4, "HSE06-D3(BJ)": 1.44, "rev-vdW-DF2": 1.38, "RPBE": 0.87, "ωB97M-V": 1.4}], "agreement": {"margin": 0.03, "all methods but RPBE": {"on_each_member's_sign": {"agree": 4, "disagree": 0}, "on_each_pair's_order": {"agree": 4, "disagree": 2}}, "all methods": {"on_each_member's_sign": {"agree": 3, "disagree": 0, "too_close_to_tell": 1}, "on_each_pair's_order": {"agree": 4, "disagree": 2}}, "HSE06-D3(BJ) against r²SCAN+rVV10": {"on_each_member's_sign": {"agree": 4, "disagree": 0}, "on_each_pair's_order": {"agree": 4, "disagree": 0, "too_close_to_tell": 2}, "mean_difference": 0.218, "mean_absolute_difference_as_percent_of_the_mean_size": 22.4, "mean_absolute_difference_in_changes_between_members_as_percent_of_their_mean_size": 48.5}, "rev-vdW-DF2 against r²SCAN+rVV10": {"on_each_member's_sign": {"agree": 4, "disagree": 0}, "on_each_pair's_order": {"agree": 5, "disagree": 0, "too_close_to_tell": 1}, "mean_difference": -0.16, "mean_absolute_difference_as_percent_of_the_mean_size": 16.5, "mean_absolute_difference_in_changes_between_members_as_percent_of_their_mean_size": 55.0}, "ωB97M-V against r²SCAN+rVV10": {"on_each_member's_sign": {"agree": 4, "disagree": 0}, "on_each_pair's_order": {"agree": 4, "disagree": 1, "too_close_to_tell": 1}, "mean_difference": 0.128, "mean_absolute_difference_as_percent_of_the_mean_size": 13.1, "mean_absolute_difference_in_changes_between_members_as_percent_of_their_mean_size": 48.5}, "RPBE against r²SCAN+rVV10": {"on_each_member's_sign": {"agree": 3, "disagree": 0, "too_close_to_tell": 1}, "on_each_pair's_order": {"agree": 5, "disagree": 0, "too_close_to_tell": 1}, "mean_difference": -0.6, "mean_absolute_difference_as_percent_of_the_mean_size": 61.9, "mean_absolute_difference_in_changes_between_members_as_percent_of_their_mean_size": 45.0}}}, {"quantity": "the energy of the whole removal from the bulk crystal, in eV", "methods_and_checks": ["A model of a step in thermal atomic layer etching. Materials and reagents are varied systematically, so this pair needn't be a known or workable etch. Each value is the energy of its equation's right side less the left, so a large positive one is a very unfavourable step. What isn't in square brackets is a gas. Each gas is the one written molecule, though some would condense or form dimers, as those of Al and Ga do strongly. Plane-wave PAW DFT, with no zero-point terms. Learned potentials proposed the structures, r²SCAN+rVV10 converged them, and any other method is a single point on those. RPBE has no dispersion term, so can put a state that dispersion binds, as it does a large adsorbed molecule, far too high. This sort of step hasn't been checked against measurements on surfaces. With two or more ligands on the atom, one search alone can miss a far lower form. "], "members": [{"member": "CoCl₂", "note": "[Co's share of the crystal] + 2 THF → CoCl₂(THF)₂.", "r²SCAN+rVV10": 0.2, "HSE06-D3(BJ)": 0.39, "rev-vdW-DF2": 0.18, "RPBE": -0.09, "ωB97M-V": 0.28}, {"member": "MgCl₂", "note": "[Mg's share of the crystal] + 2 THF → MgCl₂(THF)₂.", "r²SCAN+rVV10": 0.2, "HSE06-D3(BJ)": 0.38, "rev-vdW-DF2": 0.16, "RPBE": -0.04, "ωB97M-V": 0.23}, {"member": "MnCl₂", "note": "[Mn's share of the crystal] + 2 THF → MnCl₂(THF)₂.", "r²SCAN+rVV10": 0.34, "HSE06-D3(BJ)": 0.58, "rev-vdW-DF2": 0.22, "RPBE": -0.03, "ωB97M-V": 0.44}, {"member": "NiCl₂", "note": "[Ni's share of the crystal] + 2 THF → NiCl₂(THF)₂.", "r²SCAN+rVV10": 0.59, "HSE06-D3(BJ)": 0.69, "rev-vdW-DF2": 0.66, "RPBE": 0.37, "ωB97M-V": 0.56}], "agreement": {"margin": 0.03, "all methods but RPBE": {"on_each_member's_sign": {"agree": 4, "disagree": 0}, "on_each_pair's_order": {"agree": 5, "disagree": 0, "too_close_to_tell": 1}}, "all methods": {"on_each_member's_sign": {"agree": 1, "disagree": 2, "too_close_to_tell": 1}, "on_each_pair's_order": {"agree": 4, "disagree": 1, "too_close_to_tell": 1}}, "HSE06-D3(BJ) against r²SCAN+rVV10": {"on_each_member's_sign": {"agree": 4, "disagree": 0}, "on_each_pair's_order": {"agree": 5, "disagree": 0, "too_close_to_tell": 1}, "mean_difference": 0.177, "mean_absolute_difference_as_percent_of_the_mean_size": 53.4, "mean_absolute_difference_in_changes_between_members_as_percent_of_their_mean_size": 32.8}, "rev-vdW-DF2 against r²SCAN+rVV10": {"on_each_member's_sign": {"agree": 4, "disagree": 0}, "on_each_pair's_order": {"agree": 5, "disagree": 0, "too_close_to_tell": 1}, "mean_difference": -0.0275, "mean_absolute_difference_as_percent_of_the_mean_size": 18.8, "mean_absolute_difference_in_changes_between_members_as_percent_of_their_mean_size": 45.0}, "ωB97M-V against r²SCAN+rVV10": {"on_each_member's_sign": {"agree": 4, "disagree": 0}, "on_each_pair's_order": {"agree": 5, "disagree": 0, "too_close_to_tell": 1}, "mean_difference": 0.045, "mean_absolute_difference_as_percent_of_the_mean_size": 18.0, "mean_absolute_difference_in_changes_between_members_as_percent_of_their_mean_size": 33.6}, "RPBE against r²SCAN+rVV10": {"on_each_member's_sign": {"agree": 1, "disagree": 2, "too_close_to_tell": 1}, "on_each_pair's_order": {"agree": 4, "disagree": 0, "too_close_to_tell": 2}, "mean_difference": -0.28, "mean_absolute_difference_as_percent_of_the_mean_size": 84.2, "mean_absolute_difference_in_changes_between_members_as_percent_of_their_mean_size": 38.2}}}]}